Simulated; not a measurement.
{"material": "Pm-3m NbIr₃(111) on P4₂/mmc PtS(112)", "family": "metals on semiconductors and insulators", "design": {"substrate": "PtS", "film": "NbIr3", "fit": 1}, "method": "One abrupt interface between two stoichiometric slabs in vacuum, at 0 K, with the film strained to the substrate. Indices are on the axes of each space group's standard setting. Each crystal was relaxed beforehand in r²SCAN+rVV10 in VASP. The learned potential PET-MAD ranked its faces and endings, and with D3 chose the arrangement, and but for magnetic metals and some other magnets set the film's thinning and inner displacements and each slab's far face, which DFT holds as they are. r²SCAN+rVV10 in our DFT code (PAW, 480 eV, dipole correction) relaxed up to 6 Å on each side of the interface, and the same atoms of each slab alone, for up to three pairs of endings. The values are those of the pair with the highest work of separation less the cost of its two cuts, which is the potential's less what the bare slabs gain in DFT. Band edges are those of the unstrained bulk crystals in HSE06, plus any spin–orbit shift from r²SCAN in VASP, lined up by the atoms' potentials in each slab's middle, and followed to the interface along any field there.", "check_against_measurements": {"summary": "The barriers were compared with published measurements on 249 pairs, whatever face was measured and with a pair's two barriers related by its measured gap, and were 0.45 eV off for electrons and 0.53 for holes (root mean square), with the largest misses on wide gaps. Their differences between two substrates under one metal beat predicting none, though for electrons only narrowly without the gaps of over 5 eV, but those between two metals on one substrate didn't: they were 0.44 eV off against 0.38, though 70% of those measured at 0.2 eV or more had the right sign. The works were compared with those of 62 pairs, mostly from liquid drops on ceramics or glass and then raised by 28% (the median by which the solid metals' calculated surface energies exceed their liquids' measured surface tensions), and were 0.76 J/m² too high on average, most of all on nitrides, SiC and diamond, and their differences were worse than predicting none (1.04 against 0.54 J/m²). The dipole is unchecked. Where two metals' barriers were calculated to differ by 0.65 eV or more, the measured difference was typically a third of that, so a ranking of metals is the calculation's, and may not hold in real contacts. The 25 electron barriers that were calculated at 0.6 eV or less, with 1.5 eV or more for holes, were 0.5 eV too low on average. About a fifth of the library was added after this comparison: most of its magnets, ordered alloys and semimetals, every crystal of over 24 atoms, and those with Pr, Nd or a noble gas. Eleven electron barriers with those metals, seven of them Cr's, were then 0.77 eV off, or 0.43 without Cr on BN, which was 2.2 eV too low. Three more were stopped unfinished.", "properties": {"electron barrier": {"bar": "missed, with an error in a change of substrate of 0.63 eV, against a bar of 0.40 and 1.31 for predicting no change", "least_change_taken_as_resolved": "0.65 eV"}, "hole barrier": {"bar": "missed, with an error in a change of substrate of 0.80 eV, against a bar of 0.40 and 1.71 for predicting no change", "least_change_taken_as_resolved": "0.8 eV"}}, "failed": {"a barrier's change between two metals on one substrate": "an error of 0.44 eV, against a bar of 0.40 and 0.38 for predicting no change", "work of separation": "an error in a change of 1.04 J/m², against a bar of 0.45 and 0.54 for predicting no change"}}, "known_limit": "Against measurements of liquid metals on crystals with a gap, this method's works of separation did worse than predicting no change. They are those of ideal, clean faces, and can be many times the measured ones, above all on diamond, SiC and nitrides.", "warnings": ["Nothing tests how far the two crystals would react in time, or whether this interface could be grown. Other faces, endings or oxygen contents can give very different values."], "substrate": {"formula": "PtS", "space_group": "P4_2/mmc", "lattice_lengths_A": [3.476, 3.476, 6.121], "face": "(112)", "cells_in_the_ending": 1, "outer_planes_before_relaxing": "Pt₂S₂, Pt₂S₂ at 1.9 Å", "on_the_relaxed_bare_face": "each element's outermost atom lies at a depth of 0.0 Å for S and 0.3 Å for Pt", "hse06_gap_eV": 1.57, "r2scan_rvv10_gap_without_spin_orbit_coupling_eV": 0.8, "spin_orbit_coupling_included": true, "bare_ionisation_energy_eV": 6.02, "bare_electron_affinity_eV": 4.46}, "film": {"formula": "NbIr3", "space_group": "Pm-3m", "lattice_lengths_A": [3.888, 3.888, 3.888], "face": "(111)", "cells_in_the_ending": 1, "outer_planes_before_relaxing": "NbIr₃, NbIr₃ at 2.2 Å", "on_the_relaxed_bare_face": "each element's outermost atom lies at a depth of 0.0 Å for Nb and 0.0 Å for Ir", "note": "The lattice lengths are the unstrained crystal's, and the bare levels the strained film's.", "bare_work_function_eV": 5.34}, "fit": "3 cells of NbIr₃(111) on 2 of PtS(112), with [11-2] along [20-1], in 77.2 Å² and 168 atoms; the film is strained by +3.2% and −4.8% in the plane and +0.4% along its normal", "values": {"electron_barrier_eV": 0.67, "hole_barrier_eV": 0.89, "work_of_separation_J_per_m2": 2.91, "shortest_distance_across_A": 2.29, "interface_dipole_eV": 0.22}, "standard_errors": {}, "definitions": {"electron_barrier_eV": "The substrate's conduction edge less the Fermi level.", "hole_barrier_eV": "The Fermi level less the substrate's valence edge.", "work_of_separation_J_per_m2": "The energy to part the interface into two relaxed slabs, with the film still strained.", "shortest_distance_across_A": "The shortest distance between an atom of the substrate and one of the film.", "interface_dipole_eV": "How far joining raises the film's levels against the substrate's, from where a common vacuum level puts them."}, "search": ["the learned potential PET-MAD, with D3's dispersion, relaxed 32 placings, and has a work of separation of 3.21 J/m² for this one", "PtS ends, before relaxing and in one cell of its face, in Pt₂S₂, Pt₂S₂ at 1.9 Å", "NbIr₃ ends, before relaxing and in one cell of its face, in NbIr₃, NbIr₃ at 2.2 Å"], "other_endings": [], "bonding": "shortest distance across 2.29 Å (Ir–S, the film's atom first); contacts within 1.17 times their covalent radii and 0.7 Å of both atoms' shortest: Ir–S 3.9 per nm² at 2.29–2.31 Å, Nb–S 1.3 per nm² at 2.39 Å, Nb–Pt 3.9 per nm² at 2.66–3.07 Å, Ir–Pt 7.8 per nm² at 2.67–2.81 Å", "structure": {"cell_A": [[4.916, 7.851, 0.0], [-4.916, 7.851, 0.0], [0.0, 0.0, 48.0]], "symbols": "Pt Pt S S Pt Pt S S Pt Pt S S Pt Pt S S Pt Pt S S Pt Pt S S Pt Pt S S Pt Pt S S Pt Pt S S Pt Pt S S Pt Pt S S Pt Pt S S Pt Pt S S Pt Pt S S Pt Pt S S Pt Pt S S Pt Pt S S Pt Pt S S Pt Pt S S Pt Pt S S Pt Pt S S Pt Pt S S Pt Pt S S Pt Pt S S Nb Ir Ir Ir Nb Ir Ir Ir Nb Ir Ir Ir Nb Ir Ir Ir Nb Ir Ir Ir Nb Ir Ir Ir Nb Ir Ir Ir Nb Ir Ir Ir Nb Ir Ir Ir Nb Ir Ir Ir Nb Ir Ir Ir Nb Ir Ir Ir Nb Ir Ir Ir Nb Ir Ir Ir Nb Ir Ir Ir Nb Ir Ir Ir Nb Ir Ir Ir Nb Ir Ir Ir", "substrate_atoms": 96, "positions_from_the_learned_potential_A": [[1.02, 1.76, 7.13], [1.43, 5.69, 7.12], [0.08, 3.81, 6.81], [-2.56, 7.74, 6.82], [-1.17, 8.31, 8.61], [-1.29, 12.24, 8.6], [-2.43, 10.24, 8.71], [-0.04, 6.31, 8.71], [1.19, 6.75, 10.62], [1.26, 2.82, 10.61], [0.01, 0.88, 10.59], [2.45, 4.8, 10.59], [-1.23, 13.08, 12.49], [-1.23, 9.16, 12.49], [2.46, 7.2, 12.49], [-0.0, 3.27, 12.49], [1.23, 3.69, 14.41], [1.23, 7.62, 14.41], [0.0, 5.66, 14.41], [-2.46, 9.58, 14.41], [-1.23, 10.01, 16.32], [3.69, 6.08, 16.32], [2.46, 4.12, 16.32], [0.0, 0.19, 16.32], [-3.69, 8.47, 18.24], [1.23, 4.54, 18.24], [-0.0, 2.58, 18.24], [2.46, 6.5, 18.24], [3.69, 6.93, 20.16], [-1.23, 10.85, 20.16], [-2.46, 8.89, 20.16], [-0.0, 4.96, 20.16], [1.23, 5.39, 22.07], [-3.69, 9.31, 22.07], [0.0, 7.35, 22.07], [-2.46, 11.28, 22.07], [-1.18, 11.73, 23.95], [3.64, 7.8, 23.94], [2.48, 5.82, 23.99], [-0.04, 1.89, 23.94], [1.15, 2.28, 25.87], [1.36, 6.21, 25.97], [0.06, 4.31, 25.81], [-2.46, 8.22, 25.87], [-1.09, 8.87, 27.68], [-1.36, 12.74, 27.7], [-2.44, 10.73, 27.62], [-0.05, 6.82, 27.75], [1.02, 9.61, 7.13], [-3.49, 5.69, 7.12], [0.08, 11.66, 6.81], [2.36, 7.74, 6.82], [3.74, 8.31, 8.61], [-1.29, 4.39, 8.6], [2.49, 10.24, 8.71], [-0.04, 14.16, 8.71], [-3.72, 6.75, 10.62], [1.26, 10.67, 10.61], [0.01, 8.73, 10.59], [-2.47, 4.8, 10.59], [-1.23, 5.23, 12.49], [3.69, 9.16, 12.49], [-2.46, 7.2, 12.49], [-0.0, 11.12, 12.49], [1.23, 11.55, 14.41], [-3.69, 7.62, 14.41], [0.0, 13.51, 14.41], [2.46, 9.58, 14.41], [-1.23, 2.15, 16.32], [-1.23, 6.08, 16.32], [-2.46, 4.12, 16.32], [0.0, 8.04, 16.32], [1.23, 8.47, 18.24], [1.23, 12.39, 18.24], [-0.0, 10.43, 18.24], [-2.46, 6.5, 18.24], [-1.23, 6.93, 20.16], [-1.23, 3.0, 20.16], [2.46, 8.89, 20.16], [-0.0, 12.82, 20.16], [1.23, 13.24, 22.07], [1.23, 9.31, 22.07], [-0.0, 15.2, 22.07], [2.46, 11.28, 22.07], [-1.18, 3.89, 23.92], [-1.26, 7.8, 23.95], [-2.44, 5.82, 23.98], [-0.0, 9.74, 24.0], [1.13, 10.13, 25.99], [-3.55, 6.19, 25.98], [0.02, 12.15, 25.88], [2.46, 8.24, 25.88], [3.88, 8.82, 27.67], [-1.34, 4.92, 27.69], [2.57, 10.7, 27.73], [-0.02, 14.62, 27.75], [0.74, 5.71, 41.19], [0.6, 13.56, 41.17], [3.14, 7.01, 41.16], [-1.76, 12.26, 41.17], [-0.93, 13.56, 39.03], [-0.89, 5.71, 38.98], [1.55, 4.4, 38.99], [1.55, 7.02, 38.99], [2.41, 8.33, 36.73], [2.41, 5.71, 36.73], [-0.05, 7.02, 36.73], [-0.05, 14.87, 36.73], [0.79, 5.71, 34.52], [0.82, 13.56, 34.49], [3.27, 7.02, 34.49], [-1.65, 12.26, 34.49], [-0.78, 13.55, 32.19], [-0.81, 5.72, 32.22], [1.64, 4.41, 32.23], [1.67, 7.02, 32.27], [2.47, 8.31, 30.01], [2.56, 5.71, 30.05], [0.02, 12.24, 30.04], [0.13, 14.87, 30.03], [-4.18, 8.33, 41.19], [0.6, 8.33, 41.17], [-1.78, 9.62, 41.16], [-1.76, 7.03, 41.17], [-0.93, 8.33, 39.03], [4.03, 8.33, 38.98], [-3.36, 7.02, 38.99], [-3.37, 9.64, 38.99], [-2.5, 10.95, 36.73], [-2.5, 8.33, 36.73], [-0.05, 1.79, 36.73], [-0.05, 9.64, 36.73], [-4.12, 8.33, 34.52], [0.82, 8.33, 34.5], [-1.65, 9.64, 34.49], [-1.64, 7.02, 34.49], [-0.78, 8.34, 32.18], [4.11, 8.32, 32.22], [-3.25, 7.03, 32.27], [-3.25, 9.63, 32.24], [-2.5, 10.94, 30.01], [-2.34, 8.3, 30.03], [0.17, 6.98, 30.04], [0.04, 9.62, 30.03], [0.74, 10.94, 41.19], [0.6, 3.09, 41.17], [-1.78, 4.39, 41.16], [3.16, 9.65, 41.17], [-0.93, 3.1, 39.03], [-0.89, 10.95, 38.98], [1.55, 9.64, 38.99], [1.55, 12.26, 38.99], [-2.5, 5.71, 36.73], [2.41, 10.95, 36.73], [-0.05, 12.26, 36.73], [-0.05, 4.41, 36.73], [0.79, 10.95, 34.51], [0.81, 3.1, 34.48], [-1.65, 4.4, 34.49], [3.27, 9.64, 34.49], [-0.78, 3.1, 32.17], [-0.8, 10.94, 32.24], [1.68, 9.64, 32.24], [1.67, 12.26, 32.23], [-2.47, 5.71, 30.02], [2.44, 10.93, 30.03], [0.06, 1.78, 30.01], [0.03, 4.39, 30.02]], "relaxed_positions_A": [[1.02, 1.76, 7.13], [1.43, 5.69, 7.12], [0.08, 3.81, 6.81], [-2.56, 7.74, 6.82], [-1.17, 8.31, 8.61], [-1.29, 12.24, 8.6], [-2.43, 10.24, 8.71], [-0.04, 6.31, 8.71], [1.19, 6.75, 10.62], [1.26, 2.82, 10.61], [0.01, 0.88, 10.59], [2.45, 4.8, 10.59], [-1.23, 13.08, 12.49], [-1.23, 9.16, 12.49], [2.46, 7.2, 12.49], [0.0, 3.27, 12.49], [1.23, 3.69, 14.41], [1.23, 7.62, 14.41], [0.0, 5.66, 14.41], [-2.46, 9.58, 14.41], [-1.23, 10.01, 16.32], [3.69, 6.08, 16.32], [2.46, 4.12, 16.32], [0.0, 0.19, 16.32], [-3.69, 8.47, 18.24], [1.23, 4.54, 18.24], [0.0, 2.58, 18.24], [2.46, 6.5, 18.24], [3.69, 6.93, 20.16], [-1.23, 10.85, 20.16], [-2.46, 8.89, 20.16], [0.0, 4.96, 20.16], [1.23, 5.39, 22.07], [-3.69, 9.31, 22.07], [0.0, 7.35, 22.07], [-2.46, 11.28, 22.07], [-1.17, 11.74, 23.95], [3.63, 7.81, 23.94], [2.47, 5.82, 23.99], [-0.04, 1.9, 23.93], [1.17, 2.32, 25.83], [1.31, 6.25, 25.97], [0.02, 4.33, 25.82], [-2.45, 8.23, 25.88], [-1.11, 8.89, 27.72], [-1.38, 12.73, 27.75], [-2.5, 10.73, 27.64], [-0.09, 6.83, 27.8], [1.02, 9.61, 7.13], [-3.49, 5.69, 7.12], [0.08, 11.66, 6.81], [2.36, 7.74, 6.82], [3.74, 8.31, 8.61], [-1.29, 4.39, 8.6], [2.49, 10.24, 8.71], [-0.04, 14.16, 8.71], [-3.72, 6.75, 10.62], [1.26, 10.67, 10.61], [0.01, 8.73, 10.59], [-2.47, 4.8, 10.59], [-1.23, 5.23, 12.49], [3.69, 9.16, 12.49], [-2.46, 7.2, 12.49], [0.0, 11.12, 12.49], [1.23, 11.55, 14.41], [-3.69, 7.62, 14.41], [0.0, 13.51, 14.41], [2.46, 9.58, 14.41], [-1.23, 2.15, 16.32], [-1.23, 6.08, 16.32], [-2.46, 4.12, 16.32], [0.0, 8.04, 16.32], [1.23, 8.47, 18.24], [1.23, 12.39, 18.24], [0.0, 10.43, 18.24], [-2.46, 6.5, 18.24], [-1.23, 6.93, 20.16], [-1.23, 3.0, 20.16], [2.46, 8.89, 20.16], [0.0, 12.82, 20.16], [1.23, 13.24, 22.07], [1.23, 9.31, 22.07], [0.0, 15.2, 22.07], [2.46, 11.28, 22.07], [-1.17, 3.91, 23.9], [-1.27, 7.81, 23.95], [-2.44, 5.83, 23.98], [0.01, 9.75, 24.0], [1.17, 10.15, 25.98], [-3.58, 6.2, 25.98], [0.0, 12.15, 25.9], [2.48, 8.23, 25.9], [3.9, 8.78, 27.71], [-1.41, 4.9, 27.73], [2.57, 10.66, 27.79], [-0.0, 14.57, 27.82], [0.72, 5.7, 41.25], [0.59, 13.56, 41.24], [3.13, 7.0, 41.23], [-1.77, 12.26, 41.23], [-0.94, 13.56, 39.09], [-0.9, 5.71, 39.05], [1.54, 4.4, 39.05], [1.54, 7.02, 39.05], [2.4, 8.33, 36.79], [2.4, 5.71, 36.8], [-0.06, 7.02, 36.79], [-0.06, 14.87, 36.8], [0.8, 5.71, 34.58], [0.82, 13.56, 34.55], [3.27, 7.02, 34.55], [-1.65, 12.25, 34.54], [-0.77, 13.56, 32.24], [-0.82, 5.72, 32.29], [1.65, 4.4, 32.29], [1.68, 7.03, 32.32], [2.5, 8.3, 30.06], [2.57, 5.7, 30.11], [0.02, 12.24, 30.12], [0.15, 14.87, 30.08], [-4.19, 8.32, 41.25], [0.59, 8.32, 41.24], [-1.79, 9.62, 41.23], [-1.77, 7.02, 41.23], [-0.94, 8.32, 39.09], [4.02, 8.32, 39.05], [-3.38, 7.01, 39.05], [-3.38, 9.63, 39.05], [-2.52, 10.94, 36.79], [-2.52, 8.33, 36.8], [-0.06, 1.78, 36.79], [-0.06, 9.63, 36.8], [-4.12, 8.33, 34.57], [0.82, 8.33, 34.55], [-1.65, 9.63, 34.54], [-1.65, 7.02, 34.55], [-0.76, 8.33, 32.23], [4.11, 8.32, 32.27], [-3.24, 7.02, 32.33], [-3.25, 9.64, 32.28], [-2.42, 10.94, 30.03], [-2.32, 8.31, 30.1], [0.19, 6.97, 30.09], [0.04, 9.62, 30.07], [0.72, 10.94, 41.25], [0.59, 3.09, 41.24], [-1.79, 4.38, 41.23], [3.14, 9.64, 41.23], [-0.94, 3.09, 39.09], [-0.9, 10.94, 39.05], [1.54, 9.63, 39.05], [1.54, 12.25, 39.05], [-2.52, 5.71, 36.79], [2.4, 10.94, 36.8], [-0.06, 12.25, 36.79], [-0.06, 4.4, 36.8], [0.79, 10.94, 34.57], [0.81, 3.09, 34.53], [-1.65, 4.4, 34.54], [3.27, 9.64, 34.54], [-0.78, 3.09, 32.21], [-0.81, 10.94, 32.32], [1.69, 9.63, 32.3], [1.68, 12.26, 32.28], [-2.4, 5.72, 30.06], [2.43, 10.94, 30.08], [0.08, 1.77, 30.06], [0.04, 4.39, 30.09]], "largest_force_eV_per_A": 0.039}, "run_times": ["structure search with the learned potential PET-MAD and D3 (168 atoms): 308 s on 16 vCPUs (AMD EPYC).", "r²SCAN+rVV10 potentials and edges of a bulk crystal in our DFT code (4 atoms): 8 s on 16 vCPUs (Intel Xeon).", "HSE06 band edges of a bulk crystal in our DFT code (4 atoms): 8 s on 16 vCPUs (Intel Xeon).", "r²SCAN+rVV10 relaxation of a slab in our DFT code, 3 runs (72 to 168 atoms): 70 to 515 s each on 16 vCPUs (AMD EPYC).", "r²SCAN+rVV10 single point of a slab in our DFT code (168 atoms): 246 s on 60 vCPUs (AMD EPYC).", "r²SCAN+rVV10 single point of a slab in our DFT code, 2 runs (72 to 96 atoms): 78 to 82 s each on 16 vCPUs (AMD EPYC)."]}